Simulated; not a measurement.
{"formula": "Ta3WRu2", "space_group": "Imma", "property": "Bader charges", "method": {"name": "r²SCAN, with Bader's analysis of the density", "program": "our DFT code", "known_error": "In our tests on over 100 crystals, our DFT code's and VASP's mean charges of an element differed by 0.01 e in the median, and by about 0.3 e at most, in perchlorates, where our DFT code's match a calculation with all the electrons."}, "notes": ["A Bader charge is not an oxidation state: in a salt it's usually smaller, and in an alloy it also counts how the atoms share the space.", "Our own script averages the atoms' charges, and gives any maximum of the density on a bond between two like atoms of a non-metal or metalloid to those atoms.", "Electrons between the atoms, as in an electride, count as an atom's unless the density has a maximum there.", "The values leave out spin–orbit coupling."], "values": {"mean_charges_e": {"Ta": 1.07, "W": -0.76, "Ru": -1.22}, "mean_basin_volumes_Å3": {"Ta": 13.7, "W": 18.2, "Ru": 18.4}}, "structure": {"cell": {"a": 4.478, "b": 6.386, "c": 13.46}, "sites": [["Ta", "4a", 0, 0, 0], ["Ta", "8h", 0, 0.0026, 0.3325], ["W", "4e", 0, 0.25, 0.1645], ["Ru", "4e", 0, 0.25, 0.5036], ["Ru", "4e", 0, 0.25, 0.8334]], "relaxed_in": "r²SCAN", "starting_structure": "a guess, made by putting other elements into another crystal's structure, and relaxing or resizing it with learned potentials"}, "ground_state": {"method": "r²SCAN", "program": "our DFT code", "energy_above_hull_meV_per_atom": 9, "magnetic_order": "none"}, "run_times": {"this_property": ["Our DFT code, r²SCAN single point with Bader charges (12 atoms, 480 k-points): 20 s on 16 vCPUs (AMD EPYC)."]}}